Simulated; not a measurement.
{"property": "nucleation of a metal on a surface: a small cluster, flat against heaped", "metal": "In", "atoms": 5, "substrate": "monolayer MoSe₂", "series": ["In clusters on monolayer MoSe₂, by the number of atoms", "Clusters of 5 atoms on monolayer MoSe₂, by the metal", "Clusters of 5 In atoms, by the substrate"], "slab": "It's one free-standing layer. Its cell has 48 atoms.", "method": "Plane-wave PAW DFT in our DFT code, with a dipole correction, a 2×2 k-mesh and 0.03 eV of Gaussian smearing, from which the energies are extrapolated to none. r²SCAN+rVV10 (cutoff 450 eV) chose the structures. PBEsol (420 eV) and rev-vdW-DF2 (420 eV) relaxed those again wherever they give a value, with no wider search. Each of these has its own lattice constant. In our DFT code each final energy had a search for lower electronic states with collinear spins, which doesn't try every magnetic order. There is no spin–orbit, zero-point or thermal term, and no vibrations were calculated. The free atom is in each method's lowest state, which needn't be the real atom's.", "search": "The learned potentials PET-MAD-S v1.6.0 and PET-OMat-S v1.0.0 (with D3) and a third one relaxed 470 random, grown and altered starts, and any that split or came within 4.3 Å of its periodic image was dropped. r²SCAN+rVV10 at 450 eV on a 1×1 k-mesh shifted off Γ began to relax 21 of their low structures, and went on with 8, of which 4 had the full settings. A potential also chose some of the relaxations' steps, but every structure here ends on DFT's own forces (at most 0.06 eV/Å, or 0.08 in the other relaxed methods).", "definitions": "A cluster is heaped if an atom sits on top of others, or stands over 1.2 Å above one and clearly further from the slab, so an upright one counts. Any other is called flat, and can be tilted, puckered or even three-dimensional. Either may be a saddle. One under which a bond of the slab has parted counts apart, as reacted. Reactions, alloying and defects weren't searched for. But for their difference, the energies are of the lower of flat and heaped, and a positive binding is a gain.", "known_errors": "This method missed our own marks against measurements. In r²SCAN+rVV10, dimers' binding on metals had a median error of 47% (0.09 eV; always guessing the measured median gives 34%), too strong in 6 of 14, with the right sign in 10 of 11 changes over 0.1 eV. Lone atoms' binding, nearly all on metals, had a median error of 26% (0.53 eV; always guessing the measured median gives 15%), too strong in 21 of 26, with the right sign in 48 of 62 changes over 0.1 eV. Whether the flat cluster of six is the lower gave the observed wetting in 50 of 59 pairs, and wrongly said 'wets' in 9 and 'does not wet' in 0, while guessing that metals alone are wetted gets 50. No nitride, silica or passivated face was among these. A search of twice the effort from another seed, on 25 random pairs of this sort, ended over 0.1 eV lower for 8 of 129 structures and as much higher for 1 (by at most 1.2 eV, or 11% of that one's binding against free atoms). It found 6 forms that the first hadn't, and missed 3. With a denser mesh (and a metal one layer thicker) or a wider sheet, the binding per atom of 12 clusters of four against free atoms moved by at most 0.09 eV (2%). Heaped less flat moved by at most 0.11 eV (10% of its mean size), but for one case whose new search missed the lowest heap, by 2.0 eV.", "doubts": ["Some of these results are doubtful; see the notes after them."], "energies_eV": {"heaped less flat, for the whole cluster (positive if flat is lower)": {"r²SCAN+rVV10": 0.12, "PBEsol": -0.01, "rev-vdW-DF2": 0.12}, "binding per atom, against lone adatoms": {"r²SCAN+rVV10": 0.56, "PBEsol": 0.62, "rev-vdW-DF2": 0.53}, "binding of the last atom, against a lone adatom": {"r²SCAN+rVV10": 0.64, "PBEsol": 0.68, "rev-vdW-DF2": 0.57}, "binding per atom, against free atoms": {"r²SCAN+rVV10": 1.78, "PBEsol": 1.83, "rev-vdW-DF2": 1.7}, "binding against two clusters, of 3 and 2 atoms": {"r²SCAN+rVV10": 1.56, "PBEsol": 1.62, "rev-vdW-DF2": 1.4}}, "agreement_on_the_sign": {"heaped less flat, for the whole cluster (positive if flat is lower)": "too close to tell, as a value is within 0.05 eV of zero", "binding per atom, against lone adatoms": "all 3 methods agree"}, "structures_in_r²SCAN+rVV10": {"surface_cell_ang": [[13.22, 0.0], [6.61, 11.44]], "flat": {"shape": "planar", "raised_atoms": 0, "distances_between_neighbours_ang": [2.94, 2.95, 2.98, 3.03, 3.07], "each_atom's_nearest_in_the_slab_ang": ["Se 2.93", "Se 3.03", "Se 3.06, Se 3.11", "Se 2.90", "Se 2.93"], "heights_over_the_clean_slab's_highest_atom_but_H_ang": [2.91, 2.74, 2.6, 2.83, 2.8], "largest_move_of_a_slab_atom_but_H_ang": 0.06, "bader_charge_e": 0.9, "atoms'_Hirshfeld_moments_muB": [0.0, 0.1, 0.1, 0.1, 0.0], "moment_of_the_cell_muB": 1.0, "highest_filled_and_lowest_empty_level_on_the_mesh_from_the_vacuum_eV": [-3.71, -3.55], "binding_within_the_cluster_lifted_off_and_frozen_eV": 6.63, "binding_of_that_frozen_cluster_to_the_slab_eV": 2.28, "distance_to_its_periodic_image_ang": 7.3, "atoms_from_its_middle_ang": ["In 2.67 0.68 0.13", "In -1.06 -1.70 -0.03", "In -3.17 2.12 -0.18", "In -0.27 1.13 0.05", "In 1.84 -2.23 0.03"], "nearest_slab_atoms_ang": ["Se -0.55 0.64 -2.79", "Se 1.09 -2.20 -2.80", "Se 2.72 0.64 -2.80", "Se -2.20 -2.21 -2.80", "Se -3.85 0.64 -2.77", "Se -2.19 3.50 -2.78"]}, "heaped": {"shape": "three-dimensional", "raised_atoms": 1, "distances_between_neighbours_ang": [2.85, 2.97, 2.98, 3.01, 3.13, 3.26, 3.42, 3.61], "each_atom's_nearest_in_the_slab_ang": ["Se 3.29", "Se 2.98, Se 3.26", "Se 2.98", "Se 5.11", "Se 2.91"], "heights_over_the_clean_slab's_highest_atom_but_H_ang": [2.91, 2.62, 2.89, 4.89, 2.76], "largest_move_of_a_slab_atom_but_H_ang": 0.03, "bader_charge_e": 0.67, "atoms'_Hirshfeld_moments_muB": [0.1, 0.2, 0.0, 0.2, 0.1], "moment_of_the_cell_muB": 1.0, "highest_filled_and_lowest_empty_level_on_the_mesh_from_the_vacuum_eV": [-4.11, -3.82], "binding_within_the_cluster_lifted_off_and_frozen_eV": 6.93, "binding_of_that_frozen_cluster_to_the_slab_eV": 1.86, "distance_to_its_periodic_image_ang": 8.7, "atoms_from_its_middle_ang": ["In -1.82 -1.17 -0.30", "In 1.54 -1.68 -0.59", "In 1.50 1.56 -0.33", "In 0.29 -0.50 1.68", "In -1.50 1.79 -0.46"], "nearest_slab_atoms_ang": ["Se -1.46 0.90 -3.23", "Se 0.17 -1.96 -3.22", "Se 1.80 0.89 -3.22", "Se 3.47 -1.97 -3.21", "Se -3.12 -1.96 -3.22"]}}, "lone_adatom": {"binding_against_the_free_atom_eV": {"r²SCAN+rVV10": 1.22, "PBEsol": 1.21, "rev-vdW-DF2": 1.17}, "in_r²SCAN+rVV10": {"each_atom's_nearest_in_the_slab_ang": ["Se 2.94, Se 2.94, Se 3.04"], "heights_over_the_clean_slab's_highest_atom_but_H_ang": [2.25], "largest_move_of_a_slab_atom_but_H_ang": 0.12, "bader_charge_e": 0.63, "atoms'_Hirshfeld_moments_muB": [0.1], "moment_of_the_cell_muB": 1.0, "highest_filled_and_lowest_empty_level_on_the_mesh_from_the_vacuum_eV": [-3.66, -3.4]}}, "free_atom's_unpaired_electrons": {"r²SCAN+rVV10": 1.0, "PBEsol": 1.0, "rev-vdW-DF2": 1.0, "HSE06+D3(BJ)": 1.0, "r²SCAN+rVV10 in VASP": 1.0}, "clean_slab_in_r²SCAN+rVV10": {"band_edges_from_the_vacuum_on_a_3x3_mesh_through_Gamma_eV": [-5.58, -4.01]}, "other_runs": "Those of the lone adatom, the clean slab and the other references are in this pair's record of two atoms, and each smaller cluster's in its own.", "notes_on_the_results": {"doubts": ["With 5 In a learned potential gave a lower structure that came too near its periodic image, such as an endless chain, so a larger cell may hold a lower and longer shape.", "The program questioned the state or energy of the lone adatom in HSE06+D3(BJ) (dispersion_reference_change), the flat cluster in r²SCAN+rVV10 (unconfirmed_state) and the heaped cluster in r²SCAN+rVV10 (unconfirmed_state)."]}, "run_times": ["relaxations with a learned potential, and not DFT, 5 runs (53 atoms): 1 to 15 s each on one shared H100.", "search for a cluster's structures on the learned potential PET-MAD-S v1.6.0 (53 atoms): 135 s on 8 vCPUs (Intel Xeon).", "search for a cluster's structures on the learned potential PET-OMat-S v1.0.0 (53 atoms): 166 s on 8 vCPUs (Intel Xeon).", "r²SCAN+rVV10 points of a first look at a cluster, in our DFT code, 9 runs (53 atoms): 11 to 16 s each on one H100.", "r²SCAN+rVV10 points of a first look at a cluster (first steps chosen on PET-MAD-S v1.6.0, corrected to them), in our DFT code, 7 runs (53 atoms): 19 to 26 s each on one H100.", "r²SCAN+rVV10 points of a first look at a cluster (first steps chosen on PET-OMat-S v1.0.0, corrected to them), in our DFT code, 5 runs (53 atoms): 18 to 31 s each on one H100.", "r²SCAN+rVV10 points that relax a cluster (first steps chosen on PET-OMat-S v1.0.0, corrected to them), in our DFT code, 4 runs (53 atoms): 16 to 39 s each on one H100.", "r²SCAN+rVV10 points that relax a cluster, in our DFT code, 4 runs (53 atoms): 11 to 21 s each on one H100.", "r²SCAN+rVV10 points that relax a cluster, with the search for lower states (first steps chosen on PET-OMat-S v1.0.0, corrected to them), in our DFT code, 3 runs (53 atoms): 43 to 48 s each on one H100.", "r²SCAN+rVV10 points that relax a cluster, with the search for lower states, in our DFT code (53 atoms): 32 s on one H100.", "PBEsol points that relax a cluster, with the search for lower states (first steps chosen on PET-OMat-S v1.0.0, corrected to them), in our DFT code, 2 runs (53 atoms): 22 to 51 s each on one H100.", "rev-vdW-DF2 points that relax a cluster, with the search for lower states (first steps chosen on PET-OMat-S v1.0.0, corrected to them), in our DFT code, 2 runs (53 atoms): 27 to 30 s each on one H100.", "r²SCAN+rVV10 single points of a cluster lifted off its slab, with the search for lower states, in our DFT code, 2 runs (5 atoms): 12 to 20 s each on one H100."]}